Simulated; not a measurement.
{"material": "Pnma NaMgF₃(010) on Fm-3m HfO₂(110)", "family": "junctions of semiconductors and insulators", "design": {"substrate": "HfO2 Fm-3m", "film": "NaMgF3", "fit": 1}, "method": "One abrupt interface between two stoichiometric slabs in vacuum, at 0 K, with the film strained to the substrate. Indices are on the axes of each space group's standard setting. Each crystal was relaxed beforehand in r²SCAN+rVV10 in VASP. The learned potential PET-MAD ranked its faces and endings, and with D3 chose the arrangement, and but for magnetic metals and some other magnets set the film's thinning and inner displacements and each slab's far face, which DFT holds as they are. r²SCAN+rVV10 in our DFT code (PAW, 480 eV, dipole correction) relaxed up to 6 Å on each side of the interface, and the same atoms of each slab alone, for up to three pairs of endings. The values are those of the pair with the highest work of separation less the cost of its two cuts, which is the potential's less what the bare slabs gain in DFT. Band edges are those of the unstrained bulk crystals in HSE06, plus any spin–orbit shift from r²SCAN in VASP, lined up by the atoms' potentials in each slab's middle, and followed to the interface along any field there.", "check_against_measurements": {"summary": "The valence offsets were compared with published measurements on 103 pairs, whatever face was measured, and the conduction offsets on 40, many of them derived from measured gaps. They were 0.91 and 0.93 eV off (root mean square). Half of the valence offsets were within 0.38 eV, but 19 missed by over 1 eV, and the worst by 3.9 eV. Sorted afterwards, those with a face that is said to be made neutral by a partly filled plane, or with a warning of a field, did no better than predicting no change, and those with a gap of over 6 eV were about 1.2 eV off. The work and the dipole are unchecked. About a fifth of the library was added after this comparison: most of its magnets, ordered alloys and semimetals, every crystal of over 24 atoms, and those with Pr, Nd or a noble gas.", "properties": {"valence offset": {"bar": "missed, with a mean error in a change of 0.92 eV, against a bar of 0.35 and 1.76 for predicting no change", "least_change_taken_as_resolved": "0.95 eV"}, "conduction offset": {"bar": "missed, with a mean error in a change of 0.70 eV, against a bar of 0.35 and 1.42 for predicting no change", "least_change_taken_as_resolved": "0.95 eV"}}}, "known_limit": "Our DFT code often warns that a k-mesh, which is shifted off Γ, lacks the crystal's symmetry. For 107 bulk crystals with that warning, the HSE06 gaps were within 0.1 eV of VASP's. Its effect on the slabs is untested.", "warnings": ["Nothing tests how far the two crystals would react in time, or whether this interface could be grown. Other faces, endings or oxygen contents can give very different values."], "substrate": {"formula": "HfO2", "space_group": "Fm-3m", "lattice_lengths_A": [5.038, 5.038, 5.038], "face": "(110)", "cells_in_the_ending": 1, "outer_planes_before_relaxing": "HfO₂, HfO₂ at 1.8 Å", "on_the_relaxed_bare_face": "each element's outermost atom lies at a depth of 0.0 Å for O and 0.3 Å for Hf", "hse06_gap_eV": 5.43, "r2scan_rvv10_gap_without_spin_orbit_coupling_eV": 4.29, "spin_orbit_coupling_included": true, "bare_ionisation_energy_eV": 6.61, "bare_electron_affinity_eV": 1.18}, "film": {"formula": "NaMgF3", "space_group": "Pnma", "lattice_lengths_A": [5.442, 7.553, 5.269], "face": "(010)", "cells_in_the_ending": 1, "outer_planes_before_relaxing": "F₂, Mg₂ at 0.4 Å, F₂ at 0.8 Å, Na₂F₂ at 2.3 Å", "on_the_relaxed_bare_face": "each element's outermost atom lies at a depth of 0.0 Å for F, 0.5 Å for Mg and 2.4 Å for Na", "note": "The lattice lengths are the unstrained crystal's, and the bare levels the strained film's.", "hse06_gap_eV": 9.61, "r2scan_rvv10_gap_without_spin_orbit_coupling_eV": 8.16, "spin_orbit_coupling_included": false, "bare_ionisation_energy_eV": 9.93, "bare_electron_affinity_eV": 0.32}, "fit": "2 cells of NaMgF₃(010) on 3 of HfO₂(110), with [001] along [001], in 53.8 Å² and 199 atoms; the film is strained by −1.8% and −4.4% in the plane and +2.2% along its normal", "values": {"valence_offset_eV": -3.18, "conduction_offset_eV": 1.0, "work_of_separation_J_per_m2": 1.33, "shortest_distance_across_A": 1.99, "interface_dipole_eV": 0.15, "alignment": "straddling (type I), with the lower conduction edge in HfO₂ and the higher valence edge in HfO₂"}, "standard_errors": {}, "definitions": {"valence_offset_eV": "The film's valence edge less the substrate's.", "conduction_offset_eV": "The film's conduction edge less the substrate's.", "work_of_separation_J_per_m2": "The energy to part the interface into two relaxed slabs, with the film still strained.", "shortest_distance_across_A": "The shortest distance between an atom of the substrate and one of the film.", "interface_dipole_eV": "How far joining raises the film's levels against the substrate's, from where a common vacuum level puts them."}, "search": ["the learned potential PET-MAD, with D3's dispersion, relaxed 32 placings of 2 pairs of endings, and has a work of separation of 1.42 J/m² for this one", "HfO₂ ends, before relaxing and in one cell of its face, in HfO₂, HfO₂ at 1.8 Å", "NaMgF₃ ends, before relaxing and in one cell of its face, in F₂, Mg₂ at 0.4 Å, F₂ at 0.8 Å, Na₂F₂ at 2.3 Å"], "other_endings": ["in the same DFT with NaMgF₃ ending in Na₂F₂, F₂ at 1.5 Å, Mg₂ at 1.9 Å, F₂ at 2.3 Å, which ranks 0.37 J/m² behind: valence offset −3.79 eV, conduction offset +0.39 eV, dipole −1.48 eV and work of separation 0.96 J/m², with a bare ionisation energy of 8.92 eV for NaMgF₃ and F–Hf nearest across (its joined cell's furthest atom, of F, moved 0.62 Å)"], "bonding": "shortest distance across 1.99 Å (Mg–O, the film's atom first); contacts within 1.17 times their covalent radii and 0.7 Å of both atoms' shortest: Mg–O 5.6 per nm² at 1.99–2.12 Å, F–Hf 7.4 per nm² at 2.17–2.48 Å", "structure": {"cell_A": [[0.0, 5.038, 0.0], [-10.687, 0.0, 0.0], [0.0, 0.0, 51.2]], "symbols": "Hf O O Hf O O Hf O O Hf O O Hf O O Hf O O Hf O O Hf O O Hf O O Hf O O Hf O O Hf O O Hf O O Hf O O Hf O O Hf O O Hf O O Hf O O Hf O O Hf O O Hf O O Hf O O Hf O O Hf O O Hf O O Hf O O Hf O O Hf O O Hf O O Hf O O Hf O O Hf O O Hf O O Na Na F F F F Mg Mg F F Na Na F F F F Mg Mg F F Na Na F F F F Mg Mg F F Na Na F F F F Mg Mg F F Na Na F F F F Mg Mg F F Na Na F F F F Mg Mg F F Na Na F F F F Mg Mg F F Na Na F F F F Mg Mg F F Na Na F F F F Mg Mg F F Na Na F F F F Mg Mg F F", "substrate_atoms": 99, "positions_from_the_learned_potential_A": [[-3.56, 5.03, 6.93], [-5.34, 1.21, 6.67], [-5.34, 3.82, 6.67], [-5.34, 2.52, 8.33], [-3.56, 3.76, 8.5], [-7.12, 1.26, 8.5], [-7.13, 0.0, 10.35], [-5.34, 1.26, 10.28], [-5.34, 3.78, 10.28], [-5.34, 2.52, 12.06], [-7.12, 3.78, 12.06], [-3.56, 1.26, 12.06], [-7.12, 0.0, 13.84], [-5.34, 1.26, 13.84], [-5.34, 3.78, 13.84], [-5.34, 2.52, 15.63], [-7.12, 3.78, 15.63], [-7.12, 1.26, 15.63], [-7.12, 0.0, 17.41], [-5.34, 1.26, 17.41], [-5.34, 3.78, 17.41], [-5.34, 2.52, 19.19], [-7.12, 3.78, 19.19], [-7.12, 1.26, 19.19], [-7.08, 0.02, 20.95], [-5.22, 1.12, 21.02], [-5.42, 3.62, 21.02], [-5.35, 2.71, 22.96], [-7.27, 3.94, 22.79], [-7.02, 1.43, 22.68], [-7.23, 0.21, 24.39], [-5.56, 1.51, 24.82], [-5.43, 4.05, 24.49], [-10.69, 5.03, 6.93], [-1.78, 1.21, 6.67], [-1.78, 3.82, 6.67], [-1.78, 2.52, 8.33], [-10.69, 3.76, 8.5], [-3.56, 1.26, 8.5], [-3.56, 0.0, 10.35], [-1.78, 1.26, 10.28], [-1.78, 3.78, 10.28], [-1.78, 2.52, 12.06], [-3.56, 3.78, 12.06], [-0.0, 1.26, 12.06], [-3.56, 0.0, 13.84], [-1.78, 1.26, 13.84], [-1.78, 3.78, 13.84], [-1.78, 2.52, 15.63], [-3.56, 3.78, 15.63], [-3.56, 1.26, 15.63], [-3.56, 0.0, 17.41], [-1.78, 1.26, 17.41], [-1.78, 3.78, 17.41], [-1.78, 2.52, 19.19], [-3.56, 3.78, 19.19], [-3.56, 1.26, 19.19], [-3.53, 4.97, 20.88], [-1.86, 1.04, 20.85], [-1.73, 3.58, 21.11], [-1.69, 2.87, 23.2], [-3.64, 4.18, 22.8], [-3.47, 1.73, 23.3], [-3.81, 0.23, 24.58], [-0.99, 1.97, 24.94], [-1.87, 4.43, 24.53], [-7.12, 5.03, 6.93], [-8.91, 1.21, 6.67], [-8.91, 3.82, 6.67], [-8.9, 2.52, 8.33], [-7.12, 3.76, 8.5], [-10.69, 1.26, 8.5], [-0.0, 0.0, 10.35], [-8.91, 1.26, 10.28], [-8.91, 3.78, 10.28], [-8.91, 2.52, 12.06], [0.0, 3.78, 12.06], [-7.12, 1.26, 12.06], [0.0, 0.0, 13.84], [-8.91, 1.26, 13.84], [-8.91, 3.78, 13.84], [-8.91, 2.52, 15.63], [0.0, 3.78, 15.63], [0.0, 1.26, 15.63], [0.0, 0.0, 17.41], [-8.91, 1.26, 17.41], [-8.91, 3.78, 17.41], [-8.91, 2.52, 19.19], [0.0, 3.78, 19.19], [0.0, 1.26, 19.19], [-0.07, 0.03, 20.96], [-8.9, 1.24, 21.03], [-8.91, 3.78, 20.89], [-8.93, 2.58, 22.66], [-10.54, 3.99, 22.86], [-0.14, 1.46, 22.64], [-10.56, 0.3, 24.44], [-8.87, 1.49, 24.36], [-8.87, 4.09, 24.91], [-0.44, 4.17, 44.41], [-8.46, 1.62, 44.41], [-8.92, 4.48, 44.53], [-6.25, 1.3, 44.53], [-9.8, 2.55, 42.92], [-7.13, 3.23, 42.92], [-0.77, 1.65, 42.57], [-8.78, 4.14, 42.57], [-7.76, 0.7, 42.21], [-10.44, 0.04, 42.21], [-6.44, 4.26, 40.63], [-9.11, 1.52, 40.62], [-8.63, 3.69, 40.63], [-0.62, 2.09, 40.63], [-10.41, 0.07, 39.09], [-7.74, 0.68, 39.08], [-8.78, 4.15, 38.69], [-0.77, 1.63, 38.69], [-7.16, 3.19, 38.29], [-9.83, 2.58, 38.29], [-0.45, 4.04, 36.76], [-8.47, 1.73, 36.76], [-8.95, 4.62, 36.76], [-6.27, 1.15, 36.76], [-9.83, 2.58, 35.22], [-7.16, 3.19, 35.22], [-0.77, 1.63, 34.83], [-8.78, 4.15, 34.83], [-7.74, 0.68, 34.43], [-10.41, 0.07, 34.43], [-6.43, 4.25, 32.9], [-9.1, 1.53, 32.9], [-8.62, 3.67, 32.9], [-0.61, 2.11, 32.9], [-10.41, 0.05, 31.28], [-7.75, 0.69, 31.31], [-8.76, 4.14, 30.92], [-0.76, 1.63, 30.92], [-7.14, 3.2, 30.53], [-9.82, 2.58, 30.49], [-0.33, 4.05, 29.06], [-8.43, 1.74, 28.9], [-8.84, 4.6, 28.89], [-6.21, 1.21, 28.95], [-9.92, 2.61, 27.46], [-7.18, 3.05, 27.29], [-0.9, 1.75, 26.94], [-8.8, 4.06, 26.9], [-7.46, 0.51, 26.54], [-10.52, 0.12, 26.61], [-5.79, 4.17, 44.41], [-3.12, 1.62, 44.41], [-3.58, 4.48, 44.53], [-0.91, 1.3, 44.53], [-4.46, 2.55, 42.92], [-1.78, 3.23, 42.92], [-6.11, 1.65, 42.57], [-3.44, 4.14, 42.57], [-2.42, 0.7, 42.21], [-5.09, 0.04, 42.21], [-1.1, 4.26, 40.63], [-3.77, 1.52, 40.62], [-3.29, 3.69, 40.63], [-5.96, 2.09, 40.63], [-5.06, 0.07, 39.09], [-2.39, 0.68, 39.08], [-3.44, 4.15, 38.69], [-6.11, 1.63, 38.69], [-1.82, 3.19, 38.29], [-4.49, 2.58, 38.29], [-5.79, 4.04, 36.76], [-3.12, 1.73, 36.76], [-3.6, 4.62, 36.76], [-0.92, 1.15, 36.76], [-4.49, 2.58, 35.22], [-1.82, 3.19, 35.22], [-6.11, 1.63, 34.83], [-3.44, 4.15, 34.83], [-2.39, 0.68, 34.43], [-5.06, 0.07, 34.43], [-1.09, 4.25, 32.9], [-3.76, 1.53, 32.9], [-3.28, 3.67, 32.9], [-5.95, 2.11, 32.9], [-5.08, 0.09, 31.42], [-2.37, 0.69, 31.38], [-3.46, 4.16, 31.04], [-6.11, 1.63, 30.94], [-1.82, 3.21, 30.55], [-4.48, 2.6, 30.62], [-5.94, 4.06, 28.89], [-3.11, 1.8, 29.15], [-3.7, 4.75, 29.2], [-1.0, 1.11, 28.94], [-4.41, 2.66, 27.54], [-1.81, 3.25, 27.65], [-5.91, 1.66, 26.91], [-3.34, 4.23, 27.46], [-2.64, 0.75, 26.57], [-4.88, 5.03, 26.75]], "relaxed_positions_A": [[-3.56, 5.03, 6.93], [-5.34, 1.21, 6.67], [-5.34, 3.82, 6.67], [-5.34, 2.52, 8.33], [-3.56, 3.76, 8.5], [-7.12, 1.26, 8.5], [-7.13, 0.0, 10.35], [-5.34, 1.26, 10.28], [-5.34, 3.78, 10.28], [-5.34, 2.52, 12.06], [-7.12, 3.78, 12.06], [-3.56, 1.26, 12.06], [-7.12, 0.0, 13.84], [-5.34, 1.26, 13.84], [-5.34, 3.78, 13.84], [-5.34, 2.52, 15.63], [-7.12, 3.78, 15.63], [-7.12, 1.26, 15.63], [-7.12, 0.0, 17.41], [-5.34, 1.26, 17.41], [-5.34, 3.78, 17.41], [-5.34, 2.52, 19.19], [-7.12, 3.78, 19.19], [-7.12, 1.26, 19.19], [-7.07, 0.02, 20.95], [-5.23, 1.1, 21.0], [-5.41, 3.61, 21.02], [-5.36, 2.73, 22.97], [-7.27, 3.95, 22.79], [-7.01, 1.43, 22.68], [-7.23, 0.22, 24.39], [-5.55, 1.52, 24.82], [-5.43, 4.06, 24.5], [-10.69, 5.03, 6.93], [-1.78, 1.21, 6.67], [-1.78, 3.82, 6.67], [-1.78, 2.52, 8.33], [-10.69, 3.76, 8.5], [-3.56, 1.26, 8.5], [-3.56, 0.0, 10.35], [-1.78, 1.26, 10.28], [-1.78, 3.78, 10.28], [-1.78, 2.52, 12.06], [-3.56, 3.78, 12.06], [0.0, 1.26, 12.06], [-3.56, 0.0, 13.84], [-1.78, 1.26, 13.84], [-1.78, 3.78, 13.84], [-1.78, 2.52, 15.63], [-3.56, 3.78, 15.63], [-3.56, 1.26, 15.63], [-3.56, 0.0, 17.41], [-1.78, 1.26, 17.41], [-1.78, 3.78, 17.41], [-1.78, 2.52, 19.19], [-3.56, 3.78, 19.19], [-3.56, 1.26, 19.19], [-3.53, 4.97, 20.88], [-1.86, 1.04, 20.85], [-1.73, 3.57, 21.1], [-1.69, 2.86, 23.19], [-3.64, 4.17, 22.81], [-3.47, 1.72, 23.27], [-3.79, 0.24, 24.57], [-1.0, 1.96, 24.93], [-1.86, 4.42, 24.52], [-7.12, 5.03, 6.93], [-8.91, 1.21, 6.67], [-8.91, 3.82, 6.67], [-8.9, 2.52, 8.33], [-7.12, 3.76, 8.5], [-10.69, 1.26, 8.5], [-0.0, 0.0, 10.35], [-8.91, 1.26, 10.28], [-8.91, 3.78, 10.28], [-8.91, 2.52, 12.06], [0.0, 3.78, 12.06], [-7.12, 1.26, 12.06], [0.0, 0.0, 13.84], [-8.91, 1.26, 13.84], [-8.91, 3.78, 13.84], [-8.91, 2.52, 15.63], [0.0, 3.78, 15.63], [0.0, 1.26, 15.63], [0.0, 0.0, 17.41], [-8.91, 1.26, 17.41], [-8.91, 3.78, 17.41], [-8.91, 2.52, 19.19], [0.0, 3.78, 19.19], [0.0, 1.26, 19.19], [-0.07, 0.02, 20.96], [-8.9, 1.22, 21.03], [-8.91, 3.75, 20.89], [-8.92, 2.57, 22.67], [-10.53, 3.99, 22.86], [-0.14, 1.45, 22.64], [-10.56, 0.29, 24.44], [-8.88, 1.49, 24.37], [-8.86, 4.09, 24.9], [-0.44, 4.18, 44.42], [-8.45, 1.62, 44.42], [-8.91, 4.49, 44.54], [-6.24, 1.31, 44.54], [-9.79, 2.56, 42.94], [-7.12, 3.24, 42.94], [-0.76, 1.65, 42.58], [-8.78, 4.15, 42.58], [-7.76, 0.71, 42.22], [-10.43, 0.05, 42.22], [-6.43, 4.27, 40.64], [-9.1, 1.53, 40.63], [-8.63, 3.7, 40.64], [-0.61, 2.1, 40.64], [-10.4, 0.07, 39.1], [-7.73, 0.68, 39.1], [-8.78, 4.16, 38.7], [-0.76, 1.64, 38.7], [-7.15, 3.2, 38.3], [-9.82, 2.59, 38.3], [-0.44, 4.05, 36.77], [-8.46, 1.74, 36.77], [-8.94, 4.63, 36.77], [-6.26, 1.16, 36.77], [-9.82, 2.59, 35.23], [-7.15, 3.2, 35.24], [-0.76, 1.64, 34.84], [-8.78, 4.16, 34.84], [-7.73, 0.68, 34.44], [-10.4, 0.07, 34.44], [-6.43, 4.26, 32.91], [-9.09, 1.54, 32.91], [-8.61, 3.68, 32.91], [-0.6, 2.12, 32.91], [-10.4, 0.06, 31.3], [-7.74, 0.7, 31.33], [-8.76, 4.15, 30.93], [-0.76, 1.64, 30.93], [-7.13, 3.21, 30.54], [-9.81, 2.59, 30.5], [-0.33, 4.05, 29.05], [-8.42, 1.75, 28.89], [-8.84, 4.61, 28.9], [-6.21, 1.2, 28.97], [-9.93, 2.61, 27.47], [-7.19, 3.04, 27.32], [-0.9, 1.75, 26.93], [-8.79, 4.05, 26.89], [-7.46, 0.51, 26.54], [-10.52, 0.12, 26.6], [-5.78, 4.18, 44.42], [-3.11, 1.62, 44.42], [-3.57, 4.49, 44.54], [-0.9, 1.31, 44.54], [-4.45, 2.56, 42.94], [-1.78, 3.24, 42.94], [-6.1, 1.65, 42.58], [-3.43, 4.15, 42.58], [-2.41, 0.71, 42.22], [-5.09, 0.05, 42.22], [-1.09, 4.27, 40.64], [-3.76, 1.53, 40.63], [-3.28, 3.7, 40.64], [-5.95, 2.1, 40.64], [-5.06, 0.07, 39.1], [-2.38, 0.68, 39.1], [-3.43, 4.16, 38.7], [-6.1, 1.64, 38.7], [-1.81, 3.2, 38.3], [-4.48, 2.59, 38.3], [-5.78, 4.05, 36.77], [-3.12, 1.74, 36.77], [-3.6, 4.63, 36.77], [-0.92, 1.16, 36.77], [-4.48, 2.59, 35.23], [-1.81, 3.2, 35.24], [-6.1, 1.64, 34.84], [-3.43, 4.16, 34.84], [-2.38, 0.68, 34.44], [-5.06, 0.07, 34.44], [-1.08, 4.26, 32.91], [-3.75, 1.54, 32.91], [-3.27, 3.68, 32.91], [-5.95, 2.12, 32.91], [-5.06, 0.1, 31.44], [-2.37, 0.7, 31.4], [-3.45, 4.17, 31.04], [-6.1, 1.64, 30.94], [-1.81, 3.22, 30.56], [-4.48, 2.61, 30.63], [-5.93, 4.06, 28.89], [-3.11, 1.8, 29.16], [-3.69, 4.75, 29.21], [-1.01, 1.11, 28.95], [-4.4, 2.65, 27.57], [-1.82, 3.25, 27.66], [-5.9, 1.66, 26.91], [-3.35, 4.23, 27.47], [-2.66, 0.75, 26.55], [-4.9, 5.02, 26.77]], "largest_force_eV_per_A": 0.019}, "run_times": ["structure search with the learned potential PET-MAD and D3 (199 atoms): 643 s on 16 vCPUs (AMD EPYC).", "r²SCAN+rVV10 potentials and edges of a bulk crystal in our DFT code, 2 runs (3 to 20 atoms): 5 to 7 s each on 16 vCPUs (AMD EPYC, Intel Xeon).", "HSE06 band edges of a bulk crystal in our DFT code, 2 runs (3 to 20 atoms): 8 to 13 s each on 16 vCPUs (AMD EPYC, Intel Xeon).", "r²SCAN+rVV10 relaxation of a slab in our DFT code, 5 runs (99 to 199 atoms): 46 to 728 s each on 16 vCPUs (AMD EPYC, Intel Xeon).", "r²SCAN+rVV10 single point of a slab in our DFT code, 5 runs (99 to 199 atoms): 21 to 295 s each on 16 vCPUs (AMD EPYC, Intel Xeon)."]}